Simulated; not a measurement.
{"property": "structure and energy of a dislocation's core", "host": "Si", "host_structure": "diamond-cubic", "dislocation": "Frank partial of vacancy type", "burgers_vector": "1/3⟨111⟩, 3.14 Å long", "line": "⟨110⟩", "fault_plane": "{111}", "form": "5/7 ring, with every atom fourfold (rings as seen along the line)", "series": "The Frank partial of vacancy type by host and by form, and the dislocations of Si.", "cell": "A periodic cell of 308 atoms, 7.7 Å long along the line, has two straight dislocations of opposite sign, joined by a ribbon of intrinsic stacking fault. Each lies 16 Å from the nearest other, and the cell was strained to cancel its mean stress, except along the line.", "method": "Plane-wave PAW DFT, at 0 K, with no vibrations or spin–orbit coupling. Every run has a cutoff of 330 eV (the middle of its fade, and below the program's default for many elements) and Gaussian smearing of 0.01 eV. r²SCAN relaxed the structures, at its own lattice. The values in HSE06 and a dielectric-dependent r²SCAN hybrid (8.5% exact exchange, which is 1/ε∞ in r²SCAN) are single points on those. Each supercell's energy follows the DFT code's search for lower electronic states, magnetic ones included. Forces are under 0.005 eV/Å on a 1×1×2 k-mesh that is shifted by a quarter step. The final energies and bands are on Γ-centred meshes, of 1×1×6 in r²SCAN, and 1×1×4 in HSE06 and the dielectric-dependent r²SCAN hybrid.", "search": "Classical potentials, fitted to other crystals of this sort or to this one, relaxed 7346 starts from elasticity, some after heating. DFT relaxed 3 of their low or well-known forms. The learned potential PET-MAD then relaxed 640 random leaps from the lowest, and DFT relaxed 4 of its other forms. Only neutral cells of this period were tried.", "definition": "Energies are for each Å of one dislocation, as the mean of the two. The excess is over the same atoms in the perfect crystal, and depends on this cell. The core's energy is that less the array's anisotropic elastic energy and the fault's, such that a lone dipole of width d along x has 2 E_core + 2 K ln(d/b) + γd. So it depends on the choice of b as the core's radius. The excess volume is the cell's over the crystal's for the same atoms, at the crystal's length along the line. Forms are compared by the core's energy, with r²SCAN's elastic and fault energies in every method.", "known_errors": "This kind of calculation missed its check against measurements. Only 4 of 11 HSE06 level depths were within a factor of 1.5 (median error 61%), and those of partials in CdTe, ZnSe and GaN, which charge each other in these cells, were 680–850% too deep. r²SCAN matched 9 of 11 imaged forms, no better than guessing, missing AlN's edge and GaN's mixed core. Two spacings in CdTe were 1% and 11% too wide. Energies and bond lengths are unchecked. For the lowest forms of 12 partials and Lomer dislocations, a cell with 1.8 times the atoms changed the core's energy by 0.005 eV/Å (2%) on average, and the array's HSE06 gap by 0.05 eV (5%). Split and metallic cores can change several times as much. In 19 random cases, twice as many leaps from another seed found a lower form twice, by up to 0.015 eV/Å (4%), and once missed the first search's, by 0.07 eV/Å (12%). In 58 tests of r²SCAN, PBEsol and RPBE on small cells, these settings gave forces within 0.5% of those at 600 eV with the default cores.", "excess_energy_eV_per_ang": {"r²SCAN": 1.138, "HSE06": 1.139, "dielectric-dependent r²SCAN hybrid": 1.164}, "agreement": "They span 0.026 eV/Å, or 2% of their mean size.", "in_r²SCAN": {"core_energy_eV_per_ang": 0.796, "elastic_energy_eV_per_ang": 0.3, "prefactor_K_eV_per_ang": 0.439, "fault_energy_mJ_per_m2": 54, "excess_volume_ang3_per_ang": 0.5, "crystal": {"lattice_ang": {"a": 5.444}, "stiffness_GPa": {"C11": 167, "C12": 61, "C44": 81}}}, "forms": {"energy_over_r²SCAN's_lowest_form_eV_per_ang": {"first core: a bonding that the learned potential proposed, split or spread over 9 Å; second core: a bonding that the learned potential proposed, split or spread over 7 Å": {"r²SCAN": 0.0, "HSE06": 0.0, "dielectric-dependent r²SCAN hybrid": 0.0}, "5/7 ring, with every atom fourfold (rings as seen along the line)": {"r²SCAN": 0.073, "HSE06": 0.077, "dielectric-dependent r²SCAN hybrid": 0.074}}, "agreement": "No method puts another form more than 0.005 eV/Å below r²SCAN's lowest.", "caution": "Some of these results are doubtful; see the notes after them.", "notes_on_the_results": {"caution": ["The forms' two cores ended from 21 to 25 Å apart along x. The elastic term makes up for that only roughly: one 60° core of Si differed by 0.06 eV/Å (18%) between 17 and 21 Å."]}}, "Kohn_Sham_levels": {"about": "In eV above the perfect crystal's valence edge, as the potential at the atoms farthest from the cores places it, and at the mesh's k-points. Each lowest_empty_level includes any fall that r²SCAN finds on a mesh with 3×3 points across the line, which catches valleys away from Γ. They include the shifts from the array's strain and its fault. Where has_gap is false, bands overlap or are partly filled. bands has up to four filled and four empty ones that reach into the gap (in a magnetic cell each is one spin's), each as its lowest and highest level, its filling, and at its end nearest mid-gap its shares within 2.3 bonds of each core (where an even spread gives 0.11).", "r²SCAN": {"crystal's_gap": 0.77, "highest_filled_level": 0.15, "lowest_empty_level": 0.54, "has_gap": true}, "HSE06": {"crystal's_gap": 1.15, "highest_filled_level": 0.17, "lowest_empty_level": 0.92, "has_gap": true, "bands": [[-0.4, 0.06, 1.0, 0.13, 0.13], [-0.04, 0.09, 1.0, 0.09, 0.09], [-0.04, 0.17, 1.0, 0.11, 0.11], [0.92, 1.52, 0.0, 0.1, 0.1], [1.06, 1.52, 0.0, 0.15, 0.15]]}, "dielectric-dependent r²SCAN hybrid": {"crystal's_gap": 1.14, "highest_filled_level": 0.16, "lowest_empty_level": 0.9, "has_gap": true}}, "structure_in_r²SCAN": {"about": "z is along the line, and y normal to {111}. The atoms nearest to a core are given as element, x, y and z in Å from its middle, and Löwdin charge in e (less the cell's mean). Atoms count as bonded within 1.2 times the crystal's bond.", "cell_ang": [[21.27, -20.06, -2.3], [19.01, 20.06, 1.67], [0.0, 0.0, 7.7]], "one of the two cores": {"period_ang": 3.85, "in_7.70_ang_of_line": {"rings_of_3_4_5_or_7_atoms": {"5": 4, "7": 6}, "atoms_without_their_four_usual_neighbours": {}}, "shortest_and_longest_bonds_ang": {"Si–Si": [2.26, 2.56]}, "least_and_greatest_bond_angle_deg": [85, 134], "least_and_greatest_Voronoi_volume_percent_over_the_crystal's": [-10.0, 9.8], "atoms": ["Si -0.29 -0.14 2.66 -0.01", "Si -0.29 -0.14 6.51 -0.01", "Si -0.86 1.11 4.52 0.00", "Si -0.86 1.11 0.67 0.00", "Si 1.75 -0.94 7.43 -0.01", "Si 1.75 -0.94 3.58 -0.01", "Si -1.91 -1.84 2.35 -0.03", "Si -1.91 -1.84 6.20 -0.03", "Si 2.76 0.09 5.56 0.01", "Si 2.76 0.09 1.71 0.01", "Si -3.14 0.88 0.52 0.00", "Si -3.14 0.88 4.37 0.00", "Si -3.12 -1.39 0.42 0.01", "Si -3.12 -1.39 4.27 0.01", "Si -0.65 3.40 4.21 0.01", "Si -0.65 3.40 0.36 0.01", "Si 2.65 2.63 2.00 -0.01", "Si 2.65 2.63 5.85 -0.01", "Si 1.62 -3.41 0.02 0.01", "Si 1.62 -3.41 3.87 0.01", "Si 1.65 3.69 0.12 -0.01", "Si 1.65 3.69 3.97 -0.01", "Si -4.14 1.64 2.42 0.00", "Si -4.14 1.64 6.27 0.00", "Si -1.66 -4.13 6.01 0.01", "Si -1.66 -4.13 2.16 0.01"]}}, "run_times": ["r²SCAN relaxations of a clean dipole's atoms and cell, in the DFT code, 6 runs (308 to 312 atoms): 380 to 507 s each on 16 vCPUs (AMD EPYC).", "r²SCAN band edges of a clean dipole, in the DFT code, 2 runs (308 atoms): 38 to 53 s each on 16 vCPUs (AMD EPYC).", "r²SCAN band edges of a clean dipole, in the DFT code (308 atoms): 21 s on one H100.", "r²SCAN single point of a clean dipole, with a search for lower electronic states, in the DFT code (308 atoms): 270 s on 16 vCPUs (AMD EPYC).", "HSE06 single point of a clean dipole, with a search for lower electronic states, in the DFT code (308 atoms): 37 s on one H200.", "dielectric-dependent r²SCAN hybrid single point of a clean dipole, with a search for lower electronic states, in the DFT code (308 atoms): 55 s on one H100.", "r²SCAN relaxations of the stacking fault alone, in the DFT code (12 atoms): 46 s on 8 vCPUs (AMD EPYC).", "a search for other forms of the cores, with the learned potential PET-MAD, 4 runs (308 to 312 atoms): 331 to 548 s each on 16 vCPUs (AMD EPYC, Intel Xeon).", "r²SCAN single point of the perfect supercell, with a search for lower electronic states, in the DFT code (336 atoms): 255 s on 16 vCPUs (AMD EPYC).", "HSE06 single point of the perfect supercell, with a search for lower electronic states, in the DFT code (336 atoms): 28 s on one H200.", "dielectric-dependent r²SCAN hybrid single point of the perfect supercell, with a search for lower electronic states, in the DFT code (336 atoms): 37 s on one H100."]}